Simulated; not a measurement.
{"series": "Ordered monolayers: R = octadecyl; bare Re(0001); 4.36 molecules per nm²", "what_changes": "the head", "about": "These values are gathered from the members' own records, and the series may have further members that aren't given here. A pair of members is compared in the methods that have both. The methods disagree on it if two put it in opposite orders, each by more than any stated margin, and it's otherwise too close to tell if one is within that margin. Signs are counted likewise. A percentage is null where the mean size is within the margin. Agreement between methods doesn't show that they're right.", "quantities": [{"quantity": "the energy of the equation, per molecule, in eV", "methods_and_checks": ["Plane-wave PAW DFT in VASP 6.6.1, at 0 K with no vibrations. rev-vdW-DF2 relaxed the structures, and r²SCAN+rVV10, optB88-vdW and BEEF-vdW are single points on those. These calculations missed our marks against measured monolayers, as their changes of work function are off by 69 to 87%, mostly too negative, and their energies are unchecked. A second, harder search of 55 random layers found a packing over 0.1 eV lower for 3 of them, by up to 0.3 eV (16%). It moved their changes of work function, which depend strongly on the packing, by about 0.14 eV (12%) on average, and by up to 1.6 eV."], "members": [{"member": "R–COOH → RCOO* + ½ H₂", "rev-vdW-DF2": -2.9, "r²SCAN+rVV10": -3.02, "optB88-vdW": -3.59, "BEEF-vdW": -2.34}, {"member": "R–NH₂ → RNH₂*", "rev-vdW-DF2": -2.39, "r²SCAN+rVV10": -2.5, "optB88-vdW": -2.98, "BEEF-vdW": -1.71}, {"member": "R–PO(OH)₂ → RPO₃H* + ½ H₂", "rev-vdW-DF2": -3.76, "r²SCAN+rVV10": -4.05, "optB88-vdW": -4.43, "BEEF-vdW": -2.81}, {"member": "R–SH → RS* + ½ H₂", "rev-vdW-DF2": -3.56, "r²SCAN+rVV10": -3.77, "optB88-vdW": -4.05, "BEEF-vdW": -2.81}], "agreement": {"margin": 0.1, "all methods": {"on_each_member's_sign": {"agree": 4, "disagree": 0}, "on_each_pair's_order": {"agree": 5, "disagree": 0, "too_close_to_tell": 1}}, "r²SCAN+rVV10 against rev-vdW-DF2": {"on_each_member's_sign": {"agree": 4, "disagree": 0}, "on_each_pair's_order": {"agree": 6, "disagree": 0}, "mean_difference": -0.182, "mean_absolute_difference_as_percent_of_the_mean_size": 5.8, "mean_absolute_difference_in_changes_between_members_as_percent_of_their_mean_size": 13.2}, "optB88-vdW against rev-vdW-DF2": {"on_each_member's_sign": {"agree": 4, "disagree": 0}, "on_each_pair's_order": {"agree": 6, "disagree": 0}, "mean_difference": -0.61, "mean_absolute_difference_as_percent_of_the_mean_size": 19.3, "mean_absolute_difference_in_changes_between_members_as_percent_of_their_mean_size": 14.3}, "BEEF-vdW against rev-vdW-DF2": {"on_each_member's_sign": {"agree": 4, "disagree": 0}, "on_each_pair's_order": {"agree": 5, "disagree": 0, "too_close_to_tell": 1}, "mean_difference": 0.735, "mean_absolute_difference_as_percent_of_the_mean_size": 23.3, "mean_absolute_difference_in_changes_between_members_as_percent_of_their_mean_size": 26.0}}}, {"quantity": "the change of work function, in eV", "methods_and_checks": ["Plane-wave PAW DFT in VASP 6.6.1, at 0 K with no vibrations. rev-vdW-DF2 relaxed the structures, and r²SCAN+rVV10, optB88-vdW and BEEF-vdW are single points on those. These calculations missed our marks against measured monolayers, as their changes of work function are off by 69 to 87%, mostly too negative, and their energies are unchecked. A second, harder search of 55 random layers found a packing over 0.1 eV lower for 3 of them, by up to 0.3 eV (16%). It moved their changes of work function, which depend strongly on the packing, by about 0.14 eV (12%) on average, and by up to 1.6 eV."], "members": [{"member": "R–COOH → RCOO* + ½ H₂", "rev-vdW-DF2": -1.7, "r²SCAN+rVV10": -1.79, "optB88-vdW": -1.63, "BEEF-vdW": -1.55}, {"member": "R–NH₂ → RNH₂*", "rev-vdW-DF2": -2.9, "r²SCAN+rVV10": -3.03, "optB88-vdW": -2.89, "BEEF-vdW": -2.87}, {"member": "R–PO(OH)₂ → RPO₃H* + ½ H₂", "rev-vdW-DF2": -2.56, "r²SCAN+rVV10": -2.6, "optB88-vdW": -2.5, "BEEF-vdW": -2.39}, {"member": "R–SH → RS* + ½ H₂", "rev-vdW-DF2": -1.83, "r²SCAN+rVV10": -1.89, "optB88-vdW": -1.77, "BEEF-vdW": -1.7}], "agreement": {"margin": 0.3, "all methods": {"on_each_member's_sign": {"agree": 4, "disagree": 0}, "on_each_pair's_order": {"agree": 5, "disagree": 0, "too_close_to_tell": 1}}, "r²SCAN+rVV10 against rev-vdW-DF2": {"on_each_member's_sign": {"agree": 4, "disagree": 0}, "on_each_pair's_order": {"agree": 5, "disagree": 0, "too_close_to_tell": 1}, "mean_difference": -0.08, "mean_absolute_difference_as_percent_of_the_mean_size": 3.6, "mean_absolute_difference_in_changes_between_members_as_percent_of_their_mean_size": 6.9}, "optB88-vdW against rev-vdW-DF2": {"on_each_member's_sign": {"agree": 4, "disagree": 0}, "on_each_pair's_order": {"agree": 5, "disagree": 0, "too_close_to_tell": 1}, "mean_difference": 0.05, "mean_absolute_difference_as_percent_of_the_mean_size": 2.2, "mean_absolute_difference_in_changes_between_members_as_percent_of_their_mean_size": 4.2}, "BEEF-vdW against rev-vdW-DF2": {"on_each_member's_sign": {"agree": 4, "disagree": 0}, "on_each_pair's_order": {"agree": 5, "disagree": 0, "too_close_to_tell": 1}, "mean_difference": 0.12, "mean_absolute_difference_as_percent_of_the_mean_size": 5.3, "mean_absolute_difference_in_changes_between_members_as_percent_of_their_mean_size": 10.2}}}]}